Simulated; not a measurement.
{"material": "R-3m PtCoO₂(0001) on P2₁/c SrNb₂O₆(011)", "family": "metals on semiconductors and insulators", "design": {"substrate": "SrNb2O6", "film": "PtCoO2", "fit": 1}, "method": "One abrupt interface between two stoichiometric slabs in vacuum, at 0 K, with the film strained to the substrate. Indices are on the axes of each space group's standard setting. Each crystal was relaxed beforehand in r²SCAN+rVV10 in VASP. The learned potential PET-MAD ranked its faces and endings, and with D3 chose the arrangement, and but for magnetic metals and some other magnets set the film's thinning and inner displacements and each slab's far face, which DFT holds as they are. r²SCAN+rVV10 in our DFT code (PAW, 480 eV, dipole correction) relaxed up to 6 Å on each side of the interface, and the same atoms of each slab alone, for up to three pairs of endings. The values are those of the pair with the highest work of separation less the cost of its two cuts, which is the potential's less what the bare slabs gain in DFT. Band edges are those of the unstrained bulk crystals in HSE06, plus any spin–orbit shift from r²SCAN in VASP, lined up by the atoms' potentials in each slab's middle, and followed to the interface along any field there.", "check_against_measurements": {"summary": "The barriers were compared with published measurements on 249 pairs, whatever face was measured and with a pair's two barriers related by its measured gap, and were 0.45 eV off for electrons and 0.53 for holes (root mean square), with the largest misses on wide gaps. Their differences between two substrates under one metal beat predicting none, though for electrons only narrowly without the gaps of over 5 eV, but those between two metals on one substrate didn't: they were 0.44 eV off against 0.38, though 70% of those measured at 0.2 eV or more had the right sign. The works were compared with those of 62 pairs, mostly from liquid drops on ceramics or glass and then raised by 28% (the median by which the solid metals' calculated surface energies exceed their liquids' measured surface tensions), and were 0.76 J/m² too high on average, most of all on nitrides, SiC and diamond, and their differences were worse than predicting none (1.04 against 0.54 J/m²). The dipole is unchecked. Where two metals' barriers were calculated to differ by 0.65 eV or more, the measured difference was typically a third of that, so a ranking of metals is the calculation's, and may not hold in real contacts. The 25 electron barriers that were calculated at 0.6 eV or less, with 1.5 eV or more for holes, were 0.5 eV too low on average. About a fifth of the library was added after this comparison: most of its magnets, ordered alloys and semimetals, every crystal of over 24 atoms, and those with Pr, Nd or a noble gas. Eleven electron barriers with those metals, seven of them Cr's, were then 0.77 eV off, or 0.43 without Cr on BN, which was 2.2 eV too low. Three more were stopped unfinished.", "properties": {"electron barrier": {"bar": "missed, with an error in a change of substrate of 0.63 eV, against a bar of 0.40 and 1.31 for predicting no change", "least_change_taken_as_resolved": "0.65 eV"}, "hole barrier": {"bar": "missed, with an error in a change of substrate of 0.80 eV, against a bar of 0.40 and 1.71 for predicting no change", "least_change_taken_as_resolved": "0.8 eV"}}, "failed": {"a barrier's change between two metals on one substrate": "an error of 0.44 eV, against a bar of 0.40 and 0.38 for predicting no change", "work of separation": "an error in a change of 1.04 J/m², against a bar of 0.45 and 0.54 for predicting no change"}}, "known_limit": "Against measurements of liquid metals on crystals with a gap, this method's works of separation did worse than predicting no change. They are those of ideal, clean faces, and can be many times the measured ones, above all on diamond, SiC and nitrides.", "warnings": ["Only those faces of SrNb₂O₆ that have small cells were tried, so it may have one of lower energy.", "Nothing tests how far the two crystals would react in time, or whether this interface could be grown. Other faces, endings or oxygen contents can give very different values."], "caution": "Some of these results are doubtful; see the notes after them.", "substrate": {"formula": "SrNb2O6", "space_group": "P2_1/c", "lattice_lengths_A": [7.688, 5.586, 11.003], "face": "(011)", "cells_in_the_ending": 1, "outer_planes_before_relaxing": "Sr, SrO₂ at 0.4 Å, O₃ at 1.2 Å, Nb₂O₅ at 1.6 Å (the cut goes through a plane of Sr₂, and leaves it partly filled, with Sr)", "on_the_relaxed_bare_face": "each element's outermost atom lies at a depth of 0.0 Å for O, 0.0 Å for Sr and 1.3 Å for Nb", "hse06_gap_eV": 4.51, "r2scan_rvv10_gap_without_spin_orbit_coupling_eV": 3.51, "spin_orbit_coupling_included": true, "bare_ionisation_energy_eV": 6.38, "bare_electron_affinity_eV": 1.87}, "film": {"formula": "PtCoO2", "space_group": "R-3m", "lattice_lengths_A": [2.815, 2.815, 17.819], "face": "(0001)", "cells_in_the_ending": 1, "outer_planes_before_relaxing": "Pt, O at 2.0 Å, Co at 3.0 Å", "on_the_relaxed_bare_face": "each element's outermost atom lies at a depth of 0.0 Å for Pt, 2.0 Å for O and 3.0 Å for Co", "note": "The lattice lengths are the unstrained crystal's, and the bare levels the strained film's.", "bare_work_function_eV": 5.28}, "fit": "14 cells of PtCoO₂(0001) on 1 of SrNb₂O₆(011), with [41-50] along [100], in 94.9 Å² and 256 atoms; the film is strained by +3.2% and −4.4% in the plane and +0.5% along its normal", "values": {"electron_barrier_eV": 1.0, "hole_barrier_eV": 3.51, "work_of_separation_J_per_m2": 1.52, "shortest_distance_across_A": 1.97, "interface_dipole_eV": 2.41}, "standard_errors": {}, "definitions": {"electron_barrier_eV": "The substrate's conduction edge less the Fermi level.", "hole_barrier_eV": "The Fermi level less the substrate's valence edge.", "work_of_separation_J_per_m2": "The energy to part the interface into two relaxed slabs, with the film still strained.", "shortest_distance_across_A": "The shortest distance between an atom of the substrate and one of the film.", "interface_dipole_eV": "How far joining raises the film's levels against the substrate's, from where a common vacuum level puts them."}, "search": ["the learned potential PET-MAD, with D3's dispersion, relaxed 64 placings of 4 pairs of endings, and has a work of separation of 1.51 J/m² for this one", "SrNb₂O₆ ends, before relaxing and in one cell of its face, in Sr, SrO₂ at 0.4 Å, O₃ at 1.2 Å, Nb₂O₅ at 1.6 Å (the cut goes through a plane of Sr₂, and leaves it partly filled, with Sr)", "PtCoO₂ ends, before relaxing and in one cell of its face, in Pt, O at 2.0 Å, Co at 3.0 Å"], "other_endings": ["in the same DFT with SrNb₂O₆ ending in another arrangement of the same planes, which ranks 0.11 J/m² behind: electron barrier 1.19 eV, hole barrier 3.32 eV, dipole +2.37 eV and work of separation 1.47 J/m², with a bare ionisation energy of 6.23 eV for SrNb₂O₆ and Pt–O nearest across (its joined cell's furthest atom, of O, moved 1.00 Å; less sure, for the start of a reaction or of mixing)", "in the same DFT with PtCoO₂ ending in O, Co at 1.0 Å, O at 1.9 Å, which ranks 0.93 J/m² behind: electron barrier 3.62 eV, hole barrier 0.89 eV, dipole +2.42 eV and work of separation 0.67 J/m², with a bare work function of 7.91 eV for PtCoO₂ and O–Sr nearest across (its joined cell's furthest atom, of O, moved 0.60 Å; less sure, for a field in a slab)"], "bonding": "shortest distance across 1.97 Å (Pt–O, the film's atom first); contacts within 1.17 times their covalent radii and 0.7 Å of both atoms' shortest: Pt–O 6.3 per nm² at 1.97–2.20 Å, Pt–Nb 2.1 per nm² at 2.57–2.63 Å, Pt–Sr 4.2 per nm² at 2.69–3.37 Å", "structure": {"cell_A": [[7.688, 0.0, 0.0], [0.068, 12.339, 0.0], [0.0, 0.0, 44.8]], "symbols": "Sr O Sr O O O O O O O Nb Nb O O Nb O Nb O O Nb O Nb O O Nb Nb O O O O O O O Sr O Sr Sr O Sr O O O O O O O Nb Nb O O Nb O Nb O O Nb O Nb O O Nb Nb O O O O O O O Sr O Sr Sr O Sr O O O O O O O Nb Nb O O Nb O Nb O O Nb O Nb O O Nb Nb O O O O O O O Sr O Sr Sr O Sr O O O O O O O Nb Nb O O Nb O Nb O O Nb O Nb O O Nb Nb O O O O O O O Sr O Sr O Co O Pt O Co O Pt O Co O Pt O Co O Pt O Co O Pt O Co O Pt O Co O Pt O Co O Pt O Co O Pt O Co O Pt O Co O Pt O Co O Pt O Co O Pt O Co O Pt O Co O Pt O Co O Pt O Co O Pt O Co O Pt O Co O Pt O Co O Pt O Co O Pt O Co O Pt O Co O Pt O Co O Pt O Co O Pt O Co O Pt O Co O Pt O Co O Pt", "substrate_atoms": 144, "positions_from_the_learned_potential_A": [[1.99, 1.76, 6.98], [3.6, 5.96, 6.97], [2.03, 7.79, 7.21], [0.42, 5.97, 6.97], [2.04, 10.53, 7.46], [3.7, 3.14, 7.84], [0.28, 3.14, 7.84], [4.09, 8.83, 8.16], [7.66, 8.84, 8.14], [5.85, 4.94, 8.51], [3.83, 10.87, 8.25], [0.08, 10.88, 8.25], [0.35, 0.37, 8.07], [3.62, 0.39, 8.11], [0.11, 4.96, 8.39], [5.86, 10.97, 8.02], [3.9, 4.95, 8.4], [5.85, 1.67, 9.12], [2.0, 5.09, 9.11], [4.05, 1.98, 9.6], [2.01, 8.25, 9.77], [0.03, 1.98, 9.63], [4.23, 6.47, 9.93], [7.48, 6.47, 9.93], [0.08, 8.26, 10.0], [4.04, 8.27, 10.01], [1.98, 1.92, 9.69], [0.31, 10.64, 10.03], [3.67, 10.63, 10.04], [7.54, 3.65, 10.4], [4.16, 3.65, 10.39], [5.86, 8.83, 10.38], [7.41, 0.94, 11.21], [5.85, 11.29, 11.27], [4.22, 0.96, 11.22], [5.85, 5.15, 11.5], [2.0, 4.28, 11.54], [3.57, 8.56, 11.96], [2.01, 10.66, 11.97], [0.43, 8.57, 11.96], [1.95, 0.75, 12.71], [3.65, 5.72, 12.84], [0.33, 5.72, 12.84], [4.2, 11.38, 13.1], [7.53, 11.38, 13.1], [5.83, 7.37, 13.16], [3.71, 1.16, 13.18], [7.64, 1.19, 13.21], [0.43, 3.02, 13.3], [3.5, 3.03, 13.33], [7.68, 7.5, 13.48], [5.8, 1.37, 13.49], [3.75, 7.51, 13.52], [5.84, 4.39, 14.0], [1.98, 7.64, 14.13], [4.08, 4.53, 14.6], [2.03, 10.66, 14.63], [0.15, 4.53, 14.64], [4.32, 9.01, 14.8], [7.39, 9.01, 14.83], [0.18, 10.84, 14.92], [4.11, 10.87, 14.95], [1.99, 4.66, 14.96], [0.3, 0.66, 15.02], [3.62, 0.66, 15.03], [7.49, 6.31, 15.28], [4.17, 6.32, 15.28], [5.88, 11.28, 15.41], [7.36, 3.52, 16.17], [5.8, 1.4, 16.18], [4.29, 3.55, 16.2], [5.84, 7.75, 16.54], [1.99, 6.81, 16.57], [3.54, 11.02, 16.91], [1.95, 0.82, 16.92], [0.46, 11.04, 16.93], [1.95, 3.28, 17.69], [3.65, 8.24, 17.82], [0.33, 8.25, 17.82], [4.14, 1.57, 18.08], [7.46, 1.57, 18.08], [5.83, 9.9, 18.15], [3.71, 3.69, 18.16], [7.64, 3.72, 18.19], [0.43, 5.55, 18.28], [3.5, 5.56, 18.31], [7.68, 10.03, 18.46], [5.8, 3.9, 18.48], [3.75, 10.04, 18.5], [5.84, 6.92, 18.98], [1.98, 10.17, 19.11], [4.08, 7.06, 19.58], [1.96, 0.85, 19.61], [0.15, 7.06, 19.62], [4.32, 11.53, 19.78], [7.39, 11.54, 19.81], [0.11, 1.03, 19.9], [4.04, 1.06, 19.93], [1.99, 7.19, 19.94], [0.3, 3.19, 20.0], [3.62, 3.19, 20.01], [7.49, 8.84, 20.26], [4.17, 8.85, 20.27], [5.81, 1.47, 20.4], [7.4, 6.01, 21.15], [5.82, 3.94, 21.18], [4.27, 6.03, 21.15], [5.81, 10.23, 21.62], [1.98, 9.33, 21.57], [3.44, 1.19, 21.9], [1.98, 3.43, 21.87], [0.45, 1.26, 21.88], [2.0, 5.82, 22.65], [3.63, 10.77, 23.08], [0.43, 10.76, 23.09], [4.21, 4.13, 23.13], [7.45, 4.06, 23.11], [5.81, 0.03, 23.31], [3.88, 6.32, 23.11], [0.16, 6.23, 23.09], [0.51, 8.05, 23.34], [3.47, 8.14, 23.4], [0.03, 0.31, 23.38], [5.84, 6.47, 23.3], [3.64, 0.31, 23.51], [5.85, 9.46, 24.03], [1.89, 0.36, 24.1], [3.77, 9.64, 24.86], [1.97, 3.44, 24.46], [7.56, 9.54, 24.75], [4.14, 1.84, 24.64], [7.43, 1.78, 24.58], [0.02, 3.67, 25.01], [3.72, 3.72, 24.95], [2.05, 9.62, 25.69], [0.31, 5.63, 24.97], [3.7, 5.77, 24.93], [7.29, 11.06, 25.87], [4.16, 11.35, 25.7], [5.86, 3.82, 25.76], [7.46, 8.28, 26.08], [5.88, 6.52, 25.73], [4.58, 8.57, 26.11], [5.76, 0.73, 25.92], [4.88, 0.74, 37.83], [3.77, 1.9, 36.95], [2.64, 3.06, 35.94], [2.65, 3.06, 33.97], [2.66, 3.06, 31.97], [4.79, 0.69, 30.99], [3.69, 1.85, 30.03], [3.55, 1.93, 27.95], [2.74, 11.32, 37.83], [1.56, 0.14, 36.95], [0.43, 1.3, 35.94], [0.44, 1.3, 33.97], [0.44, 1.3, 31.98], [2.67, 11.27, 30.95], [1.49, 0.1, 30.05], [1.64, 0.15, 27.89], [7.69, 12.2, 37.83], [6.51, 1.02, 36.95], [5.38, 2.18, 35.94], [5.39, 2.18, 33.97], [5.38, 2.18, 31.96], [7.62, 12.15, 31.01], [6.4, 0.97, 30.1], [7.04, 1.24, 28.26], [3.27, 8.67, 37.83], [2.16, 9.84, 36.95], [1.04, 10.99, 35.94], [1.04, 11.0, 33.97], [1.07, 10.99, 31.95], [3.19, 8.64, 30.98], [2.07, 9.78, 29.92], [2.04, 9.74, 27.84], [0.53, 9.55, 37.83], [7.11, 10.72, 36.95], [5.98, 11.87, 35.94], [5.99, 11.88, 33.97], [5.99, 11.87, 31.96], [0.46, 9.52, 30.95], [7.03, 10.69, 29.96], [7.11, 10.85, 27.94], [5.48, 10.43, 37.83], [4.37, 11.6, 36.95], [3.17, 0.42, 35.94], [3.18, 0.42, 33.97], [3.18, 0.39, 31.96], [5.41, 10.41, 30.96], [4.28, 11.55, 29.92], [4.2, 11.47, 27.88], [3.81, 6.03, 37.83], [2.7, 7.19, 36.95], [1.57, 8.35, 35.94], [1.58, 8.35, 33.97], [1.57, 8.38, 31.95], [3.72, 5.98, 31.04], [2.6, 7.14, 30.08], [2.47, 7.06, 28.0], [1.07, 6.91, 37.83], [7.65, 8.07, 36.95], [6.52, 9.23, 35.94], [6.52, 9.23, 33.97], [6.54, 9.28, 31.95], [0.99, 6.87, 31.01], [7.55, 8.02, 30.02], [7.54, 8.08, 28.03], [6.01, 7.79, 37.83], [4.9, 8.95, 36.95], [3.78, 10.11, 35.94], [3.78, 10.12, 33.97], [3.8, 10.13, 31.94], [5.95, 7.77, 31.03], [4.82, 8.9, 30.03], [4.75, 8.79, 28.06], [4.34, 3.38, 37.83], [3.23, 4.55, 36.95], [2.1, 5.7, 35.94], [2.11, 5.71, 33.97], [2.11, 5.72, 31.98], [4.26, 3.34, 30.98], [3.15, 4.51, 30.07], [3.14, 4.45, 27.52], [1.6, 4.26, 37.83], [0.49, 5.43, 36.95], [7.05, 6.58, 35.94], [7.06, 6.59, 33.97], [7.07, 6.59, 31.98], [1.54, 4.22, 31.0], [0.41, 5.38, 30.04], [0.51, 5.3, 27.96], [6.55, 5.15, 37.83], [5.44, 6.31, 36.95], [4.31, 7.47, 35.94], [4.32, 7.47, 33.97], [4.32, 7.51, 31.98], [6.49, 5.09, 31.01], [5.38, 6.28, 30.16], [4.91, 6.11, 28.25], [2.14, 1.62, 37.83], [1.03, 2.78, 36.95], [7.59, 3.94, 35.94], [7.59, 3.95, 33.97], [7.6, 3.95, 31.97], [2.06, 1.58, 31.0], [0.96, 2.74, 30.08], [1.05, 2.82, 27.29], [7.08, 2.5, 37.83], [5.97, 3.67, 36.95], [4.85, 4.82, 35.94], [4.85, 4.83, 33.97], [4.87, 4.81, 31.98], [7.02, 2.47, 31.01], [5.89, 3.62, 29.96], [5.89, 3.66, 27.88]], "relaxed_positions_A": [[1.99, 1.76, 6.98], [3.6, 5.96, 6.97], [2.03, 7.79, 7.21], [0.42, 5.97, 6.97], [2.04, 10.53, 7.46], [3.7, 3.14, 7.84], [0.28, 3.14, 7.84], [4.09, 8.83, 8.16], [7.66, 8.84, 8.14], [5.85, 4.94, 8.51], [3.83, 10.87, 8.25], [0.08, 10.88, 8.25], [0.35, 0.37, 8.07], [3.62, 0.39, 8.11], [0.11, 4.96, 8.39], [5.86, 10.97, 8.02], [3.9, 4.95, 8.4], [5.85, 1.67, 9.12], [2.0, 5.09, 9.11], [4.05, 1.98, 9.6], [2.01, 8.25, 9.77], [0.03, 1.98, 9.63], [4.23, 6.47, 9.93], [7.48, 6.47, 9.93], [0.08, 8.26, 10.0], [4.04, 8.27, 10.01], [1.98, 1.92, 9.69], [0.31, 10.64, 10.03], [3.67, 10.63, 10.04], [7.54, 3.65, 10.4], [4.16, 3.65, 10.39], [5.86, 8.83, 10.38], [7.41, 0.94, 11.21], [5.85, 11.29, 11.27], [4.22, 0.96, 11.22], [5.85, 5.15, 11.5], [2.0, 4.28, 11.54], [3.57, 8.56, 11.96], [2.01, 10.66, 11.97], [0.43, 8.57, 11.96], [1.95, 0.75, 12.71], [3.65, 5.72, 12.84], [0.33, 5.72, 12.84], [4.2, 11.38, 13.1], [7.53, 11.38, 13.1], [5.83, 7.37, 13.16], [3.71, 1.16, 13.18], [7.64, 1.19, 13.21], [0.43, 3.02, 13.3], [3.5, 3.03, 13.33], [7.68, 7.5, 13.48], [5.8, 1.37, 13.49], [3.75, 7.51, 13.52], [5.84, 4.39, 14.0], [1.98, 7.64, 14.13], [4.08, 4.53, 14.6], [2.03, 10.66, 14.63], [0.15, 4.53, 14.64], [4.32, 9.01, 14.8], [7.39, 9.01, 14.83], [0.18, 10.84, 14.92], [4.11, 10.87, 14.95], [1.99, 4.66, 14.96], [0.3, 0.66, 15.02], [3.62, 0.66, 15.03], [7.49, 6.31, 15.28], [4.17, 6.32, 15.28], [5.88, 11.28, 15.41], [7.36, 3.52, 16.17], [5.8, 1.4, 16.18], [4.29, 3.55, 16.2], [5.84, 7.75, 16.54], [1.99, 6.81, 16.57], [3.54, 11.02, 16.91], [1.95, 0.82, 16.92], [0.46, 11.04, 16.93], [1.95, 3.28, 17.69], [3.65, 8.24, 17.82], [0.33, 8.25, 17.82], [4.14, 1.57, 18.08], [7.46, 1.57, 18.08], [5.83, 9.9, 18.15], [3.71, 3.69, 18.16], [7.64, 3.72, 18.19], [0.43, 5.55, 18.28], [3.5, 5.56, 18.31], [7.68, 10.03, 18.46], [5.8, 3.9, 18.48], [3.75, 10.04, 18.5], [5.84, 6.92, 18.98], [1.98, 10.17, 19.11], [4.08, 7.06, 19.58], [1.96, 0.85, 19.61], [0.15, 7.06, 19.62], [4.32, 11.53, 19.78], [7.39, 11.54, 19.81], [0.11, 1.03, 19.9], [4.04, 1.06, 19.93], [1.99, 7.19, 19.94], [0.3, 3.19, 20.0], [3.62, 3.19, 20.01], [7.49, 8.84, 20.26], [4.17, 8.85, 20.27], [5.81, 1.47, 20.4], [7.4, 6.02, 21.14], [5.83, 3.93, 21.24], [4.28, 6.03, 21.13], [5.81, 10.21, 21.67], [1.99, 9.33, 21.62], [3.43, 1.15, 21.89], [2.0, 3.41, 21.91], [0.45, 1.25, 21.87], [2.01, 5.83, 22.63], [3.63, 10.75, 23.08], [0.43, 10.75, 23.11], [4.21, 4.16, 23.15], [7.49, 4.08, 23.11], [5.82, 0.02, 23.3], [3.93, 6.3, 23.14], [0.21, 6.2, 23.11], [0.5, 8.04, 23.36], [3.47, 8.13, 23.43], [0.02, 0.3, 23.38], [5.85, 6.47, 23.3], [3.63, 0.3, 23.53], [5.86, 9.46, 24.06], [1.89, 0.37, 24.12], [3.76, 9.62, 24.88], [1.98, 3.41, 24.48], [7.56, 9.54, 24.76], [4.18, 1.85, 24.55], [7.41, 1.79, 24.56], [0.05, 3.65, 25.05], [3.72, 3.71, 25.02], [2.05, 9.62, 25.71], [0.31, 5.63, 24.98], [3.7, 5.76, 24.94], [7.27, 11.04, 25.89], [4.17, 11.36, 25.68], [5.87, 3.8, 25.79], [7.47, 8.26, 26.08], [5.9, 6.52, 25.74], [4.6, 8.56, 26.11], [5.74, 0.75, 25.91], [4.87, 0.74, 37.84], [3.76, 1.91, 36.95], [2.63, 3.06, 35.94], [2.63, 3.07, 33.97], [2.65, 3.07, 31.97], [4.77, 0.71, 30.98], [3.68, 1.86, 30.01], [3.5, 1.92, 27.84], [2.73, 11.32, 37.84], [1.55, 0.14, 36.95], [0.42, 1.3, 35.94], [0.43, 1.31, 33.97], [0.43, 1.31, 31.97], [2.66, 11.28, 30.94], [1.49, 0.1, 30.01], [1.63, 0.11, 27.94], [7.67, 12.2, 37.84], [6.5, 1.02, 36.95], [5.37, 2.18, 35.94], [5.38, 2.19, 33.97], [5.37, 2.19, 31.96], [7.6, 12.16, 31.0], [6.38, 0.97, 30.09], [7.02, 1.21, 28.23], [3.26, 8.67, 37.84], [2.15, 9.84, 36.95], [1.02, 11.0, 35.94], [1.03, 11.0, 33.97], [1.06, 11.0, 31.94], [3.19, 8.65, 30.97], [2.06, 9.79, 29.91], [2.05, 9.75, 27.87], [0.52, 9.56, 37.84], [7.1, 10.72, 36.95], [5.97, 11.88, 35.94], [5.98, 11.88, 33.97], [5.98, 11.88, 31.96], [0.45, 9.53, 30.95], [7.01, 10.69, 29.96], [7.09, 10.83, 27.95], [5.47, 10.44, 37.84], [4.36, 11.6, 36.95], [3.16, 0.42, 35.94], [3.17, 0.42, 33.97], [3.17, 0.41, 31.95], [5.4, 10.42, 30.96], [4.27, 11.56, 29.91], [4.22, 11.47, 27.88], [3.8, 6.03, 37.84], [2.69, 7.19, 36.95], [1.56, 8.35, 35.94], [1.57, 8.36, 33.97], [1.57, 8.38, 31.95], [3.71, 5.98, 31.03], [2.59, 7.15, 30.05], [2.47, 7.11, 28.02], [1.06, 6.91, 37.84], [7.63, 8.08, 36.95], [6.51, 9.23, 35.94], [6.51, 9.24, 33.97], [6.53, 9.28, 31.96], [0.98, 6.87, 31.0], [7.54, 8.03, 30.02], [7.52, 8.09, 28.04], [6.0, 7.79, 37.84], [4.89, 8.96, 36.95], [3.76, 10.11, 35.94], [3.77, 10.12, 33.97], [3.78, 10.13, 31.95], [5.94, 7.78, 31.03], [4.81, 8.91, 30.03], [4.76, 8.81, 28.06], [4.33, 3.39, 37.84], [3.22, 4.55, 36.95], [2.09, 5.71, 35.94], [2.1, 5.71, 33.97], [2.1, 5.72, 31.97], [4.25, 3.35, 30.97], [3.13, 4.51, 30.04], [3.14, 4.43, 27.49], [1.59, 4.27, 37.84], [0.48, 5.43, 36.95], [7.04, 6.59, 35.94], [7.05, 6.59, 33.97], [7.06, 6.59, 31.98], [1.53, 4.22, 30.99], [0.39, 5.39, 30.03], [0.48, 5.39, 27.95], [6.54, 5.15, 37.84], [5.43, 6.31, 36.95], [4.3, 7.47, 35.94], [4.31, 7.47, 33.97], [4.3, 7.5, 31.98], [6.48, 5.1, 31.0], [5.38, 6.29, 30.15], [4.9, 6.14, 28.23], [2.12, 1.62, 37.84], [1.01, 2.79, 36.95], [7.57, 3.94, 35.94], [7.58, 3.95, 33.97], [7.6, 3.94, 31.97], [2.05, 1.59, 30.98], [0.95, 2.75, 30.04], [0.97, 2.91, 27.33], [7.07, 2.5, 37.84], [5.96, 3.67, 36.95], [4.83, 4.83, 35.94], [4.84, 4.83, 33.97], [4.85, 4.82, 31.98], [7.01, 2.47, 31.0], [5.87, 3.62, 29.95], [5.88, 3.67, 27.9]], "largest_force_eV_per_A": 0.077}, "notes_on_the_results": {"warnings": ["SrNb₂O₆'s bare levels, and so the dipole, are those of its partly filled plane, and may be far from a real surface's. So may the line-up, where the crystals hardly bond.", "The crystals have begun to react or mix, and the values include that. These atoms have lost at least half of their shortest bonds to their own crystal, and are bonded to the other: 2 O of SrNb₂O₆ (from Nb to Pt) and 1 Pt of PtCoO₂ (from O to Nb)."]}, "run_times": ["structure search with the learned potential PET-MAD and D3 (256 atoms): 1,163 s on 16 vCPUs (AMD EPYC).", "r²SCAN+rVV10 potentials and edges of a bulk crystal in our DFT code (36 atoms): 17 s on 16 vCPUs (AMD EPYC).", "HSE06 band edges of a bulk crystal in our DFT code (36 atoms): 12 s on 60 vCPUs (AMD EPYC).", "r²SCAN+rVV10 relaxation of a slab in our DFT code, 7 runs (112 to 256 atoms): 128 to 4,050 s each on 16 vCPUs (Intel Xeon).", "r²SCAN+rVV10 single point of a slab in our DFT code, 3 runs (256 atoms): 609 to 746 s each on 60 vCPUs (AMD EPYC, Intel Xeon).", "r²SCAN+rVV10 single point of a slab in our DFT code, 4 runs (112 to 144 atoms): 107 to 346 s each on 16 vCPUs (AMD EPYC, Intel Xeon)."]}